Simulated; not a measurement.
{"material": "P6/mmm LaZn₅(10-10) on Immm LiC(011)", "family": "metals on semiconductors and insulators", "design": {"substrate": "LiC", "film": "LaZn5", "fit": 1}, "method": "One abrupt interface between two stoichiometric slabs in vacuum, at 0 K, with the film strained to the substrate. Each crystal was relaxed beforehand in r²SCAN+rVV10 in VASP. The learned potential PET-MAD ranked its faces and endings, and with D3 chose the arrangement, and but for a ferromagnet set the film's thinning and inner displacements and each slab's far face, which DFT holds as they are. r²SCAN+rVV10 in our DFT code (PAW, 480 eV, dipole correction) relaxed up to 6 Å on each side of the interface, and the same atoms of each slab alone, for up to three pairs of endings. The values are those of the pair with the highest work of separation less what its two cuts cost in the potential. Band edges are those of the unstrained bulk crystals in HSE06, plus any spin–orbit shift from r²SCAN in VASP, lined up by the atoms' potentials in each slab's middle, and followed to the interface along any field there.", "check_against_measurements": {"summary": "The barriers were compared with published measurements on 249 pairs, whatever face was measured and with a pair's two barriers related by its measured gap, and were 0.45 eV off for electrons and 0.53 for holes (root mean square), with the largest misses on wide gaps. Their differences between two substrates under one metal beat predicting none, though for electrons only narrowly without the gaps of over 5 eV, but those between two metals on one substrate didn't: they were 0.44 eV off against 0.38, though 70% of those measured at 0.2 eV or more had the right sign. The works were compared with those of 62 pairs, mostly from liquid drops on ceramics or glass and then raised by 28% (the median by which the solid metals' calculated surface energies exceed their liquids' measured surface tensions), and were 0.76 J/m² too high on average, most of all on nitrides, SiC and diamond, and their differences were worse than predicting none (1.04 against 0.54 J/m²). The dipole is unchecked. Where two metals' barriers were calculated to differ by 0.65 eV or more, the measured difference was typically a third of that, so a ranking of metals is the calculation's, and may not hold in real contacts. The 25 electron barriers that were calculated at 0.6 eV or less, with 1.5 eV or more for holes, were 0.5 eV too low on average. About a fifth of the library was added after this comparison: most of its magnets, ordered alloys and semimetals, every crystal of over 24 atoms, and those with Pr, Nd or a noble gas. Eleven electron barriers with those metals, seven of them Cr's, were then 0.77 eV off, or 0.43 without Cr on BN, which was 2.2 eV too low. Three more were stopped unfinished.", "properties": {"electron barrier": {"bar": "missed, with an error in a change of substrate of 0.63 eV, against a bar of 0.40 and 1.31 for predicting no change", "least_change_taken_as_resolved": "0.65 eV"}, "hole barrier": {"bar": "missed, with an error in a change of substrate of 0.80 eV, against a bar of 0.40 and 1.71 for predicting no change", "least_change_taken_as_resolved": "0.8 eV"}}, "failed": {"a barrier's change between two metals on one substrate": "an error of 0.44 eV, against a bar of 0.40 and 0.38 for predicting no change", "work of separation": "an error in a change of 1.04 J/m², against a bar of 0.45 and 0.54 for predicting no change"}}, "known_limit": "Against measurements of liquid metals on crystals with a gap, this method's works of separation did worse than predicting no change. They are those of ideal, clean faces, and can be many times the measured ones, above all on diamond, SiC and nitrides. Where a line on other endings gives only their values, their warnings weren't printed. Such an ending may have a field, charge in its bands, next to no gap or rearranged atoms, as about half of those in a test of junctions did. Our DFT code often warns that a k-mesh, which is shifted off Γ, lacks the crystal's symmetry. For 107 bulk crystals with that warning, the HSE06 gaps were within 0.1 eV of VASP's. Its effect on the slabs is untested.", "warnings": ["Nothing tests whether the two crystals would react, or whether this interface could be grown. Other faces, endings or oxygen contents can give very different values."], "substrate": {"formula": "LiC", "space_group": "Immm", "lattice_lengths_A": [3.582, 4.812, 5.329], "face": "(011)", "cells_in_the_ending": 1, "outer_planes_before_relaxing": "Li, C at 0.5 Å, C at 1.4 Å, Li at 1.9 Å", "hse06_gap_eV": 4.64, "spin_orbit_coupling_included": false, "bare_ionisation_energy_eV": 6.17, "bare_electron_affinity_eV": 1.52}, "film": {"formula": "LaZn5", "space_group": "P6/mmm", "lattice_lengths_A": [5.41, 5.41, 4.183], "face": "(10-10)", "cells_in_the_ending": 1, "outer_planes_before_relaxing": "Zn, Zn₂ at 0.8 Å, Zn at 1.6 Å", "bare_work_function_eV": 4.1}, "fit": "3 cells of LaZn₅(10-10) on 5 of LiC(011), with [0001] along [11-1], in 64.3 Å² and 174 atoms; the film is strained by −1.2% and −4.1% in the plane and +2.9% along its normal", "values": {"electron_barrier_eV": 1.17, "hole_barrier_eV": 3.47, "work_of_separation_J_per_m2": 0.98, "shortest_distance_across_A": 1.99, "interface_dipole_eV": 1.41}, "standard_errors": {}, "definitions": {"electron_barrier_eV": "The substrate's conduction edge less the Fermi level.", "hole_barrier_eV": "The Fermi level less the substrate's valence edge.", "work_of_separation_J_per_m2": "The energy to part the interface into two relaxed slabs, with the film still strained.", "shortest_distance_across_A": "The shortest distance between an atom of the substrate and one of the film.", "interface_dipole_eV": "How far joining raises the film's levels against the substrate's, from where a common vacuum level puts them."}, "search": ["the learned potential PET-MAD, with D3's dispersion, relaxed 30 placings of 3 pairs of endings, and has a work of separation of 1.19 J/m² for this one", "LiC ends, before relaxing and in one cell of its face, in Li, C at 0.5 Å, C at 1.4 Å, Li at 1.9 Å", "LaZn₅ ends, before relaxing and in one cell of its face, in Zn, Zn₂ at 0.8 Å, Zn at 1.6 Å"], "other_endings": ["in the same DFT with LaZn₅ ending in LaZn, Zn at 1.6 Å, Zn₂ at 2.3 Å, which ranks 0.09 J/m² behind: electron barrier 0.66 eV, hole barrier 3.98 eV, dipole +1.01 eV and work of separation 0.88 J/m²", "in the same DFT with LaZn₅ ending in Zn, LaZn at 1.6 Å, which ranks 0.16 J/m² behind: electron barrier 0.85 eV, hole barrier 3.80 eV, dipole +1.63 eV and work of separation 0.96 J/m²"], "bonding": "shortest distance across 1.99 Å (Zn–C, the film's atom first); contacts within 1.17 times their covalent radii and 0.7 Å of both atoms' shortest: Zn–C 4.7 per nm² at 1.99–2.08 Å, Zn–Li 4.7 per nm² at 2.54–2.87 Å", "structure": {"cell_A": [[1.791, 3.59, 0.0], [-14.327, 7.18, 0.0], [0.0, 0.0, 48.0]], "symbols": "Li C C Li Li C C Li Li C C Li Li C C Li Li C C Li Li C C Li Li C C Li Li C C Li Li C C Li Li C C Li Li C C Li Li C C Li Li C C Li Li C C Li Li C C Li Li C C Li Li C C Li Li C C Li Li C C Li Li C C Li Li C C Li Li C C Li Li C C Li Li C C Li Li C C Li Li C C Li Li C C Li Li C C Li Li C C Li Li C C Li La Zn Zn Zn Zn Zn La Zn Zn Zn Zn Zn La Zn Zn Zn Zn Zn La Zn Zn Zn Zn Zn La Zn Zn Zn Zn Zn La Zn Zn Zn Zn Zn La Zn Zn Zn Zn Zn La Zn Zn Zn Zn Zn La Zn Zn Zn Zn Zn", "substrate_atoms": 120, "positions_from_the_learned_potential_A": [[-10.75, 8.43, 6.98], [-12.54, 6.93, 7.36], [-8.95, 7.81, 8.24], [-10.74, 6.36, 8.72], [-8.96, 8.05, 10.43], [-10.75, 6.61, 10.91], [-10.75, 7.45, 11.83], [-10.75, 9.59, 12.3], [-10.75, 7.69, 14.01], [-10.75, 9.83, 14.48], [-12.54, 7.08, 15.41], [-10.75, 5.63, 15.87], [-8.95, 7.33, 17.58], [-10.75, 5.88, 18.05], [-10.75, 6.72, 18.98], [-10.75, 8.86, 19.44], [-10.75, 6.96, 21.15], [-10.75, 9.1, 21.62], [-12.53, 6.35, 22.54], [-8.93, 8.51, 22.99], [-12.51, 6.45, 24.64], [-8.91, 8.76, 25.2], [-10.71, 5.62, 26.37], [-10.75, 7.93, 26.49], [-5.37, 4.84, 6.98], [-5.37, 6.93, 7.36], [-3.58, 4.22, 8.24], [-5.37, 2.77, 8.72], [-3.58, 4.46, 10.43], [-5.38, 3.02, 10.91], [-5.37, 3.86, 11.83], [-5.37, 6.0, 12.3], [-5.37, 4.1, 14.01], [-5.37, 6.24, 14.48], [-5.37, 7.08, 15.41], [-3.58, 5.63, 15.87], [-3.58, 3.74, 17.58], [-3.58, 5.88, 18.05], [-5.37, 3.13, 18.98], [-5.37, 5.27, 19.44], [-5.37, 3.37, 21.15], [-5.37, 5.51, 21.62], [-5.35, 6.35, 22.55], [-3.58, 4.93, 23.0], [-5.39, 6.64, 24.65], [-3.54, 5.23, 25.33], [-3.64, 6.04, 26.28], [-5.42, 4.71, 26.42], [-8.96, 4.84, 6.98], [-8.96, 6.93, 7.36], [-7.16, 4.22, 8.24], [-7.16, 6.36, 8.72], [-7.17, 4.46, 10.43], [-7.17, 6.61, 10.91], [-7.16, 7.45, 11.83], [-8.95, 6.0, 12.3], [-7.16, 7.69, 14.01], [-8.95, 6.24, 14.48], [-8.95, 7.08, 15.41], [-7.16, 5.63, 15.87], [-7.16, 3.74, 17.58], [-7.16, 5.88, 18.05], [-7.16, 6.72, 18.98], [-8.95, 5.27, 19.44], [-7.16, 6.96, 21.15], [-8.95, 5.51, 21.62], [-8.94, 6.35, 22.54], [-7.15, 4.91, 22.96], [-8.88, 6.54, 24.68], [-7.14, 5.12, 25.14], [-7.12, 6.06, 25.98], [-8.74, 4.44, 26.65], [-0.0, 1.25, 6.98], [-0.0, 3.34, 7.36], [-12.54, 7.81, 8.24], [-12.53, 9.95, 8.72], [-12.54, 8.05, 10.43], [-12.54, 10.2, 10.91], [0.0, 0.27, 11.83], [0.0, 2.41, 12.3], [-0.0, 0.51, 14.01], [-0.0, 2.65, 14.48], [-0.0, 3.49, 15.41], [-12.54, 9.22, 15.87], [-12.54, 7.33, 17.58], [-12.54, 9.47, 18.05], [-12.54, 10.31, 18.98], [-0.0, 1.68, 19.44], [-12.54, 10.55, 21.15], [0.0, 1.92, 21.62], [-0.0, 2.71, 22.59], [-12.53, 8.46, 22.98], [0.06, 2.87, 24.84], [-12.45, 8.5, 25.16], [-12.37, 9.43, 25.99], [-13.8, 7.74, 26.7], [-1.79, 4.84, 6.98], [-3.58, 3.34, 7.36], [0.0, 4.22, 8.24], [-1.79, 2.77, 8.72], [-0.0, 4.46, 10.43], [-1.79, 3.02, 10.91], [-1.79, 3.86, 11.83], [-3.58, 2.41, 12.3], [-1.79, 4.1, 14.01], [-3.58, 2.65, 14.48], [-3.58, 3.49, 15.41], [-1.79, 2.04, 15.87], [-0.0, 3.74, 17.58], [-1.79, 2.29, 18.05], [-1.79, 3.13, 18.98], [-1.79, 5.27, 19.44], [-1.79, 3.37, 21.15], [-3.58, 1.92, 21.62], [-3.61, 2.77, 22.54], [-1.83, 1.34, 23.06], [-3.58, 2.98, 24.66], [-1.93, 1.65, 25.31], [-1.6, 1.34, 26.47], [-1.97, 4.45, 26.74], [-10.76, 5.62, 41.02], [-7.48, 6.22, 40.93], [-13.15, 6.81, 39.4], [-11.04, 8.0, 38.62], [-8.7, 6.83, 38.63], [-10.76, 5.62, 37.86], [-8.38, 4.43, 36.25], [-9.86, 7.41, 36.26], [-10.76, 5.62, 34.66], [-8.67, 6.82, 33.88], [-11.06, 8.02, 33.88], [-8.37, 4.42, 33.09], [-10.77, 5.64, 31.49], [-7.46, 6.21, 31.47], [-13.16, 6.85, 29.52], [-11.0, 8.02, 29.38], [-8.75, 6.87, 29.33], [-10.81, 5.7, 28.35], [-5.99, 3.23, 41.02], [-2.71, 3.82, 40.93], [-8.37, 4.42, 39.4], [-6.27, 5.61, 38.62], [-3.92, 4.43, 38.63], [-5.99, 3.23, 37.86], [-3.6, 2.03, 36.25], [-5.09, 5.02, 36.26], [-5.99, 3.23, 34.66], [-3.9, 4.42, 33.88], [-6.29, 5.62, 33.88], [-3.61, 2.03, 33.12], [-6.01, 3.22, 31.45], [-2.73, 3.83, 31.56], [-8.38, 4.42, 29.62], [-6.2, 5.53, 29.19], [-3.95, 4.36, 29.36], [-5.75, 2.96, 28.25], [-1.21, 0.83, 41.02], [-12.26, 8.61, 40.93], [-3.6, 2.03, 39.4], [-1.49, 3.22, 38.62], [0.85, 2.04, 38.63], [-1.21, 0.83, 37.86], [-13.15, 6.82, 36.25], [-0.31, 2.63, 36.26], [-1.21, 0.84, 34.66], [0.88, 2.03, 33.88], [-1.51, 3.23, 33.88], [-13.14, 6.82, 33.12], [-1.19, 0.82, 31.51], [-12.26, 8.63, 31.51], [-3.6, 1.99, 29.65], [-1.47, 3.2, 29.45], [0.78, 2.1, 29.31], [-1.4, 0.95, 28.4]], "relaxed_positions_A": [[-10.75, 8.43, 6.98], [-12.54, 6.93, 7.36], [-8.95, 7.81, 8.24], [-10.74, 6.36, 8.72], [-8.96, 8.05, 10.43], [-10.75, 6.61, 10.91], [-10.75, 7.45, 11.83], [-10.75, 9.59, 12.3], [-10.75, 7.69, 14.01], [-10.75, 9.83, 14.48], [-12.54, 7.08, 15.41], [-10.75, 5.63, 15.87], [-8.95, 7.33, 17.58], [-10.75, 5.88, 18.05], [-10.75, 6.72, 18.98], [-10.75, 8.86, 19.44], [-10.75, 6.96, 21.15], [-10.75, 9.1, 21.62], [-12.53, 6.38, 22.52], [-8.94, 8.51, 23.03], [-12.5, 6.48, 24.62], [-8.93, 8.79, 25.2], [-10.71, 5.58, 26.39], [-10.8, 7.95, 26.56], [-5.37, 4.84, 6.98], [-5.37, 6.93, 7.36], [-3.58, 4.22, 8.24], [-5.37, 2.77, 8.72], [-3.58, 4.46, 10.43], [-5.38, 3.02, 10.91], [-5.37, 3.86, 11.83], [-5.37, 6.0, 12.3], [-5.37, 4.1, 14.01], [-5.37, 6.24, 14.48], [-5.37, 7.08, 15.41], [-3.58, 5.63, 15.87], [-3.58, 3.74, 17.58], [-3.58, 5.88, 18.05], [-5.37, 3.13, 18.98], [-5.37, 5.27, 19.44], [-5.37, 3.37, 21.15], [-5.37, 5.51, 21.62], [-5.35, 6.36, 22.53], [-3.58, 4.93, 23.04], [-5.39, 6.64, 24.65], [-3.55, 5.23, 25.33], [-3.64, 6.02, 26.3], [-5.44, 4.71, 26.47], [-8.96, 4.84, 6.98], [-8.96, 6.93, 7.36], [-7.16, 4.22, 8.24], [-7.16, 6.36, 8.72], [-7.17, 4.46, 10.43], [-7.17, 6.61, 10.91], [-7.16, 7.45, 11.83], [-8.95, 6.0, 12.3], [-7.16, 7.69, 14.01], [-8.95, 6.24, 14.48], [-8.95, 7.08, 15.41], [-7.16, 5.63, 15.87], [-7.16, 3.74, 17.58], [-7.16, 5.88, 18.05], [-7.16, 6.72, 18.98], [-8.95, 5.27, 19.44], [-7.16, 6.96, 21.15], [-8.95, 5.51, 21.62], [-8.95, 6.37, 22.53], [-7.15, 4.91, 22.97], [-8.9, 6.55, 24.71], [-7.13, 5.1, 25.12], [-7.12, 6.06, 25.92], [-8.72, 4.4, 26.71], [-0.0, 1.25, 6.98], [-0.0, 3.34, 7.36], [-12.54, 7.81, 8.24], [-12.53, 9.95, 8.72], [-12.54, 8.05, 10.43], [-12.54, 10.2, 10.91], [0.0, 0.27, 11.83], [0.0, 2.41, 12.3], [0.0, 0.51, 14.01], [0.0, 2.65, 14.48], [0.0, 3.49, 15.41], [-12.54, 9.22, 15.87], [-12.54, 7.33, 17.58], [-12.54, 9.47, 18.05], [-12.54, 10.31, 18.98], [0.0, 1.68, 19.44], [-12.54, 10.55, 21.15], [0.0, 1.92, 21.62], [-0.01, 2.73, 22.58], [-12.53, 8.46, 22.98], [0.04, 2.87, 24.86], [-12.44, 8.52, 25.12], [-12.37, 9.48, 25.92], [-13.79, 7.76, 26.69], [-1.79, 4.84, 6.98], [-3.58, 3.34, 7.36], [0.0, 4.22, 8.24], [-1.79, 2.77, 8.72], [-0.0, 4.46, 10.43], [-1.79, 3.02, 10.91], [-1.79, 3.86, 11.83], [-3.58, 2.41, 12.3], [-1.79, 4.1, 14.01], [-3.58, 2.65, 14.48], [-3.58, 3.49, 15.41], [-1.79, 2.04, 15.87], [0.0, 3.74, 17.58], [-1.79, 2.29, 18.05], [-1.79, 3.13, 18.98], [-1.79, 5.27, 19.44], [-1.79, 3.37, 21.15], [-3.58, 1.92, 21.62], [-3.61, 2.78, 22.53], [-1.83, 1.33, 23.09], [-3.57, 2.96, 24.69], [-1.93, 1.63, 25.29], [-1.61, 1.32, 26.46], [-1.99, 4.35, 26.81], [-10.76, 5.6, 41.13], [-7.48, 6.19, 41.04], [-13.15, 6.79, 39.5], [-11.04, 7.98, 38.73], [-8.69, 6.8, 38.74], [-10.76, 5.6, 37.97], [-8.37, 4.4, 36.36], [-9.86, 7.39, 36.36], [-10.76, 5.6, 34.77], [-8.67, 6.79, 33.99], [-11.06, 7.99, 33.99], [-8.36, 4.4, 33.18], [-10.79, 5.62, 31.6], [-7.45, 6.18, 31.5], [-13.15, 6.83, 29.41], [-11.01, 8.0, 29.42], [-8.76, 6.85, 29.38], [-10.81, 5.68, 28.38], [-5.98, 3.2, 41.13], [-2.7, 3.8, 41.04], [-8.37, 4.4, 39.5], [-6.26, 5.59, 38.73], [-3.92, 4.41, 38.74], [-5.98, 3.2, 37.97], [-3.59, 2.01, 36.36], [-5.08, 5.0, 36.36], [-5.98, 3.21, 34.77], [-3.89, 4.4, 33.99], [-6.28, 5.6, 33.99], [-3.6, 2.01, 33.23], [-5.98, 3.18, 31.56], [-2.7, 3.8, 31.6], [-8.37, 4.39, 29.65], [-6.17, 5.5, 29.25], [-3.93, 4.34, 29.4], [-5.75, 2.97, 28.29], [-1.21, 0.81, 41.13], [-12.25, 8.59, 41.04], [-3.59, 2.0, 39.5], [-1.49, 3.19, 38.73], [0.86, 2.02, 38.74], [-1.21, 0.81, 37.97], [-13.15, 6.8, 36.36], [-0.31, 2.6, 36.36], [-1.21, 0.81, 34.77], [0.88, 2.01, 33.99], [-1.5, 3.21, 33.99], [-13.16, 6.8, 33.23], [-1.2, 0.81, 31.6], [-12.25, 8.59, 31.55], [-3.59, 1.97, 29.58], [-1.46, 3.18, 29.47], [0.79, 2.07, 29.34], [-1.39, 0.92, 28.4]], "largest_force_eV_per_A": 0.042}, "run_times": ["structure search with the learned potential PET-MAD and D3 (174 atoms): 595 s on 16 vCPUs (AMD EPYC).", "r²SCAN+rVV10 potentials and edges of a bulk crystal in our DFT code (4 atoms): 5 s on 16 vCPUs (AMD EPYC).", "HSE06 band edges of a bulk crystal in our DFT code (4 atoms): 4 s on 16 vCPUs (AMD EPYC).", "r²SCAN+rVV10 relaxation of a slab in our DFT code, 7 runs (54 to 174 atoms): 51 to 1,127 s each on 16 vCPUs (AMD EPYC, Intel Xeon).", "r²SCAN+rVV10 single point of a slab in our DFT code, 7 runs (54 to 174 atoms): 75 to 349 s each on 16 vCPUs (AMD EPYC, Intel Xeon)."]}